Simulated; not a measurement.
{"material": "P4₂/nmc ZrO₂(001) on C2/m Al₂O₃(100)", "family": "junctions of semiconductors and insulators", "design": {"substrate": "Al2O3 C2/m", "film": "ZrO2 P4_2/nmc", "fit": 1}, "method": "One abrupt interface between two stoichiometric slabs in vacuum, at 0 K, with the film strained to the substrate. Indices are on the axes of each space group's standard setting. Each crystal was relaxed beforehand in r²SCAN+rVV10 in VASP. The learned potential PET-MAD ranked its faces and endings, and with D3 chose the arrangement, and but for magnetic metals and some other magnets set the film's thinning and inner displacements and each slab's far face, which DFT holds as they are. r²SCAN+rVV10 in our DFT code (PAW, 480 eV, dipole correction) relaxed up to 6 Å on each side of the interface, and the same atoms of each slab alone, for up to three pairs of endings. The values are those of the pair with the highest work of separation less the cost of its two cuts, which is the potential's less what the bare slabs gain in DFT. Band edges are those of the unstrained bulk crystals in HSE06, plus any spin–orbit shift from r²SCAN in VASP, lined up by the atoms' potentials in each slab's middle, and followed to the interface along any field there.", "check_against_measurements": {"summary": "The valence offsets were compared with published measurements on 103 pairs, whatever face was measured, and the conduction offsets on 40, many of them derived from measured gaps. They were 0.91 and 0.93 eV off (root mean square). Half of the valence offsets were within 0.38 eV, but 19 missed by over 1 eV, and the worst by 3.9 eV. Sorted afterwards, those with a face that is said to be made neutral by a partly filled plane, or with a warning of a field, did no better than predicting no change, and those with a gap of over 6 eV were about 1.2 eV off. The work and the dipole are unchecked. About a fifth of the library was added after this comparison: most of its magnets, ordered alloys and semimetals, every crystal of over 24 atoms, and those with Pr, Nd or a noble gas.", "properties": {"valence offset": {"bar": "missed, with a mean error in a change of 0.92 eV, against a bar of 0.35 and 1.76 for predicting no change", "least_change_taken_as_resolved": "0.95 eV"}, "conduction offset": {"bar": "missed, with a mean error in a change of 0.70 eV, against a bar of 0.35 and 1.42 for predicting no change", "least_change_taken_as_resolved": "0.95 eV"}}}, "known_limit": "Our DFT code often warns that a k-mesh, which is shifted off Γ, lacks the crystal's symmetry. For 107 bulk crystals with that warning, the HSE06 gaps were within 0.1 eV of VASP's. Its effect on the slabs is untested.", "warnings": ["Nothing tests how far the two crystals would react in time, or whether this interface could be grown. Other faces, endings or oxygen contents can give very different values."], "substrate": {"formula": "Al2O3", "space_group": "C2/m", "lattice_lengths_A": [11.754, 2.903, 5.61], "face": "(100)", "cells_in_the_ending": 1, "outer_planes_before_relaxing": "AlO₂, Al at 0.9 Å, O₂ at 2.0 Å", "on_the_relaxed_bare_face": "each element's outermost atom lies at a depth of 0.0 Å for O and 0.3 Å for Al", "hse06_gap_eV": 6.64, "r2scan_rvv10_gap_without_spin_orbit_coupling_eV": 5.57, "spin_orbit_coupling_included": false, "bare_ionisation_energy_eV": 7.94, "bare_electron_affinity_eV": 1.3}, "film": {"formula": "ZrO2", "space_group": "P4_2/nmc", "lattice_lengths_A": [3.596, 3.596, 5.201], "face": "(001)", "cells_in_the_ending": 1, "outer_planes_before_relaxing": "O, Zr at 1.0 Å, O at 2.1 Å, O at 2.6 Å", "on_the_relaxed_bare_face": "each element's outermost atom lies at a depth of 0.0 Å for O and 1.0 Å for Zr", "note": "The lattice lengths are the unstrained crystal's, and the bare levels the strained film's.", "hse06_gap_eV": 5.69, "r2scan_rvv10_gap_without_spin_orbit_coupling_eV": 4.58, "spin_orbit_coupling_included": true, "bare_ionisation_energy_eV": 8.93, "bare_electron_affinity_eV": 3.23}, "fit": "5 cells of ZrO₂(001) on 4 of Al₂O₃(100), with [2-10] along [021], in 65.1 Å² and 265 atoms; the film is strained by +2.1% and −1.3% in the plane and +0.1% along its normal", "values": {"valence_offset_eV": -1.66, "conduction_offset_eV": -2.61, "work_of_separation_J_per_m2": 0.44, "shortest_distance_across_A": 2.04, "interface_dipole_eV": -0.67, "alignment": "staggered (type II), with the lower conduction edge in ZrO₂ and the higher valence edge in Al₂O₃"}, "standard_errors": {}, "definitions": {"valence_offset_eV": "The film's valence edge less the substrate's.", "conduction_offset_eV": "The film's conduction edge less the substrate's.", "work_of_separation_J_per_m2": "The energy to part the interface into two relaxed slabs, with the film still strained.", "shortest_distance_across_A": "The shortest distance between an atom of the substrate and one of the film.", "interface_dipole_eV": "How far joining raises the film's levels against the substrate's, from where a common vacuum level puts them."}, "search": ["the learned potential PET-MAD, with D3's dispersion, relaxed 32 placings, and has a work of separation of 0.47 J/m² for this one", "Al₂O₃ ends, before relaxing and in one cell of its face, in AlO₂, Al at 0.9 Å, O₂ at 2.0 Å", "ZrO₂ ends, before relaxing and in one cell of its face, in O, Zr at 1.0 Å, O at 2.1 Å, O at 2.6 Å"], "other_endings": [], "bonding": "shortest distance across 2.04 Å (O–Al, the film's atom first); contacts within 1.17 times their covalent radii and 0.7 Å of both atoms' shortest: O–Al 3.1 per nm² at 2.04–2.05 Å", "structure": {"cell_A": [[5.806, 5.61, 0.0], [-5.806, 5.61, 0.0], [0.0, 0.0, 53.76]], "symbols": "O O Al Al O O Al Al O O O O Al Al O O Al Al O O O O Al Al O O Al Al O O O O Al Al O O Al Al O O O O Al Al O O Al Al O O O O Al Al O O Al Al O O O O Al Al O O Al Al O O O O Al Al O O Al Al O O O O Al Al O O Al Al O O O O Al Al O O Al Al O O O O Al Al O O Al Al O O O O Al Al O O Al Al O O O O Al Al O O Al Al O O O O Al Al O O Al Al O O O O Al Al O O Al Al O O O O Al Al O O Al Al O O O Zr O O Zr O O Zr O O Zr O O Zr O O Zr O O Zr O O Zr O O Zr O O Zr O O Zr O O Zr O O Zr O O Zr O O Zr O O Zr O O Zr O O Zr O O Zr O O Zr O O Zr O O Zr O O Zr O O Zr O O Zr O O Zr O O Zr O O Zr O O Zr O O Zr O O Zr O O Zr O O Zr O O Zr O O Zr O", "substrate_atoms": 160, "positions_from_the_learned_potential_A": [[-1.45, 6.75, 6.51], [4.35, 4.31, 6.54], [2.9, 5.53, 6.77], [-1.45, 8.33, 7.35], [-2.9, 8.31, 8.37], [2.9, 5.56, 8.59], [4.35, 5.52, 9.56], [-2.9, 8.41, 10.25], [-1.45, 9.57, 10.34], [-1.45, 7.06, 10.45], [-2.9, 8.25, 12.19], [-0.0, 5.72, 12.32], [-1.45, 6.89, 12.36], [2.9, 4.16, 13.13], [-1.45, 9.72, 14.11], [-1.45, 7.02, 14.22], [-2.9, 6.97, 15.2], [4.35, 4.23, 15.97], [2.9, 5.41, 16.01], [-0.0, 8.49, 16.14], [-1.45, 9.67, 17.9], [-1.45, 7.14, 18.02], [-2.9, 8.32, 18.07], [4.35, 5.59, 18.83], [2.9, 5.54, 19.81], [2.9, 2.83, 19.92], [-1.45, 8.39, 20.91], [-2.9, 5.66, 21.67], [-1.45, 6.84, 21.72], [4.35, 4.31, 21.84], [2.9, 5.51, 23.61], [0.02, 8.58, 23.7], [-1.45, 9.75, 23.77], [-2.9, 7.03, 24.44], [-1.44, 6.99, 25.37], [4.33, 4.27, 25.62], [0.0, 9.83, 26.58], [-1.46, 7.06, 27.16], [-0.07, 8.3, 27.45], [-0.05, 5.83, 27.55], [-4.35, 6.75, 6.51], [1.45, 4.31, 6.54], [0.0, 5.53, 6.77], [1.45, 2.72, 7.35], [0.0, 2.7, 8.37], [0.0, 5.56, 8.59], [1.45, 5.52, 9.56], [0.0, 2.8, 10.25], [1.45, 3.97, 10.34], [1.45, 1.45, 10.45], [0.0, 2.64, 12.19], [-2.9, 5.72, 12.32], [-4.35, 6.89, 12.36], [0.0, 4.16, 13.13], [1.45, 4.11, 14.11], [1.45, 1.41, 14.22], [-0.0, 1.36, 15.2], [1.45, 4.23, 15.97], [-0.0, 5.41, 16.01], [2.9, 2.88, 16.14], [1.45, 4.06, 17.9], [1.45, 1.53, 18.02], [-0.0, 2.71, 18.07], [1.45, 5.59, 18.83], [0.0, 5.54, 19.81], [-0.0, 2.83, 19.92], [1.45, 2.78, 20.91], [0.0, 0.05, 21.67], [-4.35, 6.84, 21.72], [1.45, 4.31, 21.84], [0.02, 5.49, 23.59], [2.89, 2.99, 23.68], [1.44, 4.14, 23.79], [-0.06, 1.42, 24.51], [-4.37, 6.98, 25.37], [1.42, 4.26, 25.66], [2.88, 4.24, 26.64], [-4.34, 6.98, 27.17], [-2.94, 8.22, 27.33], [-2.86, 5.82, 27.37], [1.45, 6.75, 6.51], [-4.35, 4.31, 6.54], [0.0, 11.14, 6.77], [1.45, 8.33, 7.35], [0.0, 8.31, 8.37], [0.0, 11.17, 8.59], [-4.35, 5.52, 9.56], [0.0, 8.41, 10.25], [1.45, 9.57, 10.34], [1.45, 7.06, 10.45], [0.0, 8.25, 12.19], [2.9, 5.72, 12.32], [1.45, 6.89, 12.36], [-0.0, 9.77, 13.13], [1.45, 9.72, 14.11], [1.45, 7.02, 14.22], [-0.0, 6.97, 15.2], [-4.35, 4.23, 15.97], [-0.0, 11.02, 16.01], [-2.9, 2.88, 16.14], [1.45, 9.67, 17.9], [1.45, 7.14, 18.02], [-0.0, 8.32, 18.07], [-4.35, 5.59, 18.83], [-0.0, 11.15, 19.81], [-0.0, 8.44, 19.92], [1.45, 8.39, 20.91], [0.0, 5.66, 21.67], [1.45, 6.84, 21.72], [-4.35, 4.31, 21.84], [-0.02, 11.1, 23.59], [-2.89, 2.94, 23.72], [1.47, 9.74, 23.78], [0.07, 7.02, 24.51], [1.46, 7.0, 25.58], [-4.33, 4.21, 25.63], [-2.88, 4.21, 26.65], [1.43, 7.08, 27.51], [2.93, 8.31, 27.61], [2.87, 5.72, 27.63], [4.35, 6.75, 6.51], [-1.45, 4.31, 6.54], [-2.9, 5.53, 6.77], [-1.45, 2.72, 7.35], [2.9, 8.31, 8.37], [-2.9, 5.56, 8.59], [-1.45, 5.52, 9.56], [2.9, 8.41, 10.25], [-1.45, 3.97, 10.34], [-1.45, 1.45, 10.45], [2.9, 8.25, 12.19], [-0.0, 0.11, 12.32], [4.35, 6.89, 12.36], [-2.9, 4.16, 13.13], [-1.45, 4.11, 14.11], [-1.45, 1.41, 14.22], [2.9, 6.97, 15.2], [-1.45, 4.23, 15.97], [-2.9, 5.41, 16.01], [-0.0, 2.88, 16.14], [-1.45, 4.06, 17.9], [-1.45, 1.53, 18.02], [2.9, 8.32, 18.07], [-1.45, 5.59, 18.83], [-2.9, 5.54, 19.81], [-2.9, 2.83, 19.92], [-1.45, 2.78, 20.91], [2.9, 5.66, 21.67], [4.35, 6.84, 21.72], [-1.45, 4.31, 21.84], [-2.9, 5.47, 23.58], [-0.01, 2.96, 23.69], [-1.45, 4.13, 23.79], [2.91, 7.02, 24.59], [4.35, 6.98, 25.58], [-1.42, 4.21, 25.67], [0.0, 4.22, 26.73], [4.38, 6.95, 27.51], [0.05, 2.59, 27.53], [0.08, 0.12, 27.48], [0.0, 9.79, 47.25], [1.75, 9.23, 46.33], [-3.48, 5.31, 45.38], [-0.0, 9.8, 44.64], [-5.25, 5.88, 43.66], [-3.5, 5.33, 42.68], [-0.02, 9.82, 42.05], [1.72, 9.25, 41.07], [-3.5, 5.32, 40.01], [-0.02, 9.81, 39.49], [-5.24, 5.88, 38.44], [-3.5, 5.33, 37.42], [-0.02, 9.81, 36.88], [1.72, 9.25, 35.86], [-3.75, 5.4, 34.87], [-0.25, 9.87, 34.15], [-5.24, 5.89, 33.2], [-3.48, 5.43, 32.33], [0.0, 9.83, 31.39], [1.74, 9.19, 30.51], [-3.58, 5.35, 29.79], [-2.32, 3.06, 47.25], [-0.57, 2.5, 46.33], [0.01, 4.18, 45.38], [-2.32, 3.07, 44.64], [-1.77, 4.75, 43.66], [-0.02, 4.2, 42.68], [-2.34, 3.08, 42.05], [-0.6, 2.52, 41.07], [-0.02, 4.2, 40.01], [-2.34, 3.08, 39.49], [-1.76, 4.76, 38.44], [-0.02, 4.2, 37.42], [-2.34, 3.08, 36.88], [-0.6, 2.52, 35.86], [-0.25, 4.28, 34.86], [-2.54, 3.14, 34.19], [-1.74, 4.76, 33.23], [-0.02, 4.22, 32.28], [-2.34, 3.15, 31.51], [-0.59, 2.58, 30.63], [0.01, 4.2, 29.7], [-1.16, 6.43, 47.25], [0.59, 5.87, 46.33], [1.17, 7.55, 45.38], [-1.16, 6.43, 44.64], [-0.61, 8.12, 43.66], [1.14, 7.57, 42.68], [-1.18, 6.45, 42.05], [0.56, 5.88, 41.07], [1.14, 7.57, 40.01], [-1.18, 6.44, 39.49], [-0.6, 8.13, 38.44], [1.14, 7.57, 37.42], [-1.18, 6.45, 36.88], [0.56, 5.88, 35.86], [0.93, 7.65, 34.82], [-1.38, 6.53, 34.22], [-0.55, 8.1, 33.18], [1.18, 7.6, 32.17], [-1.12, 6.45, 31.53], [0.59, 5.84, 30.61], [1.3, 7.39, 29.51], [2.33, 5.31, 47.25], [4.07, 4.75, 46.33], [4.65, 6.43, 45.38], [2.32, 5.31, 44.64], [2.88, 7.0, 43.66], [4.62, 6.45, 42.68], [2.31, 5.33, 42.05], [4.05, 4.76, 41.07], [4.62, 6.45, 40.01], [2.3, 5.32, 39.49], [2.88, 7.01, 38.44], [4.63, 6.45, 37.42], [2.3, 5.32, 36.88], [4.05, 4.76, 35.86], [4.42, 6.51, 34.82], [2.08, 5.42, 34.18], [2.91, 7.0, 33.18], [4.61, 6.45, 32.17], [2.34, 5.28, 31.5], [4.07, 4.85, 30.51], [4.51, 6.65, 29.51], [1.17, 1.94, 47.25], [-2.9, 6.99, 46.33], [-2.32, 8.67, 45.38], [1.16, 1.94, 44.64], [1.72, 3.63, 43.66], [-2.34, 8.69, 42.68], [1.14, 1.96, 42.05], [-2.92, 7.01, 41.07], [-2.34, 8.69, 40.01], [1.14, 1.96, 39.49], [1.72, 3.64, 38.44], [-2.34, 8.69, 37.42], [1.14, 1.96, 36.88], [-2.92, 7.01, 35.86], [3.18, 3.18, 34.89], [0.91, 2.03, 34.21], [1.75, 3.63, 33.23], [-2.35, 8.62, 32.33], [1.13, 1.99, 31.53], [-2.9, 7.02, 30.73], [-2.22, 8.69, 29.78]], "relaxed_positions_A": [[-1.45, 6.75, 6.51], [4.35, 4.31, 6.54], [2.9, 5.53, 6.77], [-1.45, 8.33, 7.35], [-2.9, 8.31, 8.37], [2.9, 5.56, 8.59], [4.35, 5.52, 9.56], [-2.9, 8.41, 10.25], [-1.45, 9.57, 10.34], [-1.45, 7.06, 10.45], [-2.9, 8.25, 12.19], [0.0, 5.72, 12.32], [-1.45, 6.89, 12.36], [2.9, 4.16, 13.13], [-1.45, 9.72, 14.11], [-1.45, 7.02, 14.22], [-2.9, 6.97, 15.2], [4.35, 4.23, 15.97], [2.9, 5.41, 16.01], [0.0, 8.49, 16.14], [-1.45, 9.67, 17.9], [-1.45, 7.14, 18.02], [-2.9, 8.32, 18.07], [4.35, 5.59, 18.83], [2.9, 5.54, 19.81], [2.9, 2.83, 19.92], [-1.45, 8.39, 20.91], [-2.9, 5.66, 21.67], [-1.45, 6.84, 21.72], [4.35, 4.31, 21.84], [2.89, 5.51, 23.62], [0.02, 8.58, 23.72], [-1.46, 9.76, 23.77], [-2.9, 7.03, 24.44], [-1.44, 6.99, 25.38], [4.32, 4.26, 25.63], [-0.0, 9.83, 26.58], [-1.47, 7.06, 27.17], [-0.07, 8.3, 27.44], [-0.05, 5.84, 27.58], [-4.35, 6.75, 6.51], [1.45, 4.31, 6.54], [0.0, 5.53, 6.77], [1.45, 2.72, 7.35], [0.0, 2.7, 8.37], [0.0, 5.56, 8.59], [1.45, 5.52, 9.56], [0.0, 2.8, 10.25], [1.45, 3.97, 10.34], [1.45, 1.45, 10.45], [0.0, 2.64, 12.19], [-2.9, 5.72, 12.32], [-4.35, 6.89, 12.36], [0.0, 4.16, 13.13], [1.45, 4.11, 14.11], [1.45, 1.41, 14.22], [0.0, 1.36, 15.2], [1.45, 4.23, 15.97], [0.0, 5.41, 16.01], [2.9, 2.88, 16.14], [1.45, 4.06, 17.9], [1.45, 1.53, 18.02], [0.0, 2.71, 18.07], [1.45, 5.59, 18.83], [0.0, 5.54, 19.81], [0.0, 2.83, 19.92], [1.45, 2.78, 20.91], [0.0, 0.05, 21.67], [-4.35, 6.84, 21.72], [1.45, 4.31, 21.84], [0.02, 5.49, 23.6], [2.89, 2.99, 23.7], [1.44, 4.15, 23.79], [-0.06, 1.41, 24.51], [-4.37, 6.97, 25.38], [1.41, 4.26, 25.68], [2.88, 4.23, 26.65], [-4.34, 6.97, 27.17], [-2.94, 8.22, 27.35], [-2.86, 5.82, 27.39], [1.45, 6.75, 6.51], [-4.35, 4.31, 6.54], [0.0, 11.14, 6.77], [1.45, 8.33, 7.35], [0.0, 8.31, 8.37], [0.0, 11.17, 8.59], [-4.35, 5.52, 9.56], [0.0, 8.41, 10.25], [1.45, 9.57, 10.34], [1.45, 7.06, 10.45], [0.0, 8.25, 12.19], [2.9, 5.72, 12.32], [1.45, 6.89, 12.36], [0.0, 9.77, 13.13], [1.45, 9.72, 14.11], [1.45, 7.02, 14.22], [0.0, 6.97, 15.2], [-4.35, 4.23, 15.97], [0.0, 11.02, 16.01], [-2.9, 2.88, 16.14], [1.45, 9.67, 17.9], [1.45, 7.14, 18.02], [0.0, 8.32, 18.07], [-4.35, 5.59, 18.83], [0.0, 11.15, 19.81], [0.0, 8.44, 19.92], [1.45, 8.39, 20.91], [0.0, 5.66, 21.67], [1.45, 6.84, 21.72], [-4.35, 4.31, 21.84], [-0.02, 11.1, 23.6], [-2.89, 2.94, 23.75], [1.47, 9.74, 23.77], [0.06, 7.02, 24.51], [1.46, 7.0, 25.59], [-4.32, 4.22, 25.64], [-2.88, 4.21, 26.65], [1.42, 7.09, 27.51], [2.93, 8.31, 27.61], [2.87, 5.72, 27.65], [4.35, 6.75, 6.51], [-1.45, 4.31, 6.54], [-2.9, 5.53, 6.77], [-1.45, 2.72, 7.35], [2.9, 8.31, 8.37], [-2.9, 5.56, 8.59], [-1.45, 5.52, 9.56], [2.9, 8.41, 10.25], [-1.45, 3.97, 10.34], [-1.45, 1.45, 10.45], [2.9, 8.25, 12.19], [0.0, 0.11, 12.32], [4.35, 6.89, 12.36], [-2.9, 4.16, 13.13], [-1.45, 4.11, 14.11], [-1.45, 1.41, 14.22], [2.9, 6.97, 15.2], [-1.45, 4.23, 15.97], [-2.9, 5.41, 16.01], [0.0, 2.88, 16.14], [-1.45, 4.06, 17.9], [-1.45, 1.53, 18.02], [2.9, 8.32, 18.07], [-1.45, 5.59, 18.83], [-2.9, 5.54, 19.81], [-2.9, 2.83, 19.92], [-1.45, 2.78, 20.91], [2.9, 5.66, 21.67], [4.35, 6.84, 21.72], [-1.45, 4.31, 21.84], [-2.9, 5.46, 23.59], [-0.02, 2.96, 23.71], [-1.45, 4.13, 23.8], [2.9, 7.02, 24.6], [4.35, 6.98, 25.58], [-1.41, 4.22, 25.68], [0.0, 4.22, 26.75], [4.38, 6.95, 27.5], [0.05, 2.59, 27.55], [0.07, 0.12, 27.48], [-0.06, 9.82, 47.23], [1.69, 9.26, 46.31], [-3.54, 5.33, 45.37], [-0.06, 9.82, 44.62], [-5.31, 5.9, 43.64], [-3.56, 5.35, 42.66], [-0.08, 9.84, 42.03], [1.66, 9.27, 41.05], [-3.56, 5.35, 40.0], [-0.08, 9.83, 39.48], [-5.31, 5.91, 38.43], [-3.56, 5.35, 37.41], [-0.08, 9.84, 36.86], [1.66, 9.27, 35.84], [-3.63, 5.36, 34.84], [-0.15, 9.85, 34.18], [-5.28, 5.91, 33.2], [-3.51, 5.42, 32.32], [-0.05, 9.82, 31.43], [1.69, 9.2, 30.53], [-3.66, 5.36, 29.79], [-2.38, 3.09, 47.23], [-0.64, 2.53, 46.31], [-0.06, 4.21, 45.37], [-2.39, 3.09, 44.62], [-1.83, 4.78, 43.64], [-0.08, 4.23, 42.66], [-2.4, 3.11, 42.03], [-0.66, 2.54, 41.05], [-0.08, 4.23, 40.0], [-2.4, 3.1, 39.48], [-1.82, 4.79, 38.43], [-0.08, 4.23, 37.41], [-2.4, 3.1, 36.86], [-0.66, 2.54, 35.84], [-0.15, 4.25, 34.83], [-2.45, 3.11, 34.21], [-1.78, 4.78, 33.22], [-0.05, 4.22, 32.28], [-2.38, 3.15, 31.52], [-0.63, 2.59, 30.62], [-0.03, 4.21, 29.7], [-1.22, 6.45, 47.23], [0.53, 5.89, 46.31], [1.11, 7.57, 45.37], [-1.22, 6.46, 44.62], [-0.67, 8.14, 43.64], [1.08, 7.59, 42.66], [-1.24, 6.47, 42.03], [0.5, 5.91, 41.05], [1.08, 7.59, 40.0], [-1.24, 6.47, 39.48], [-0.66, 8.15, 38.43], [1.08, 7.59, 37.41], [-1.24, 6.47, 36.86], [0.5, 5.91, 35.84], [1.02, 7.62, 34.79], [-1.29, 6.5, 34.23], [-0.6, 8.12, 33.18], [1.13, 7.59, 32.17], [-1.17, 6.44, 31.52], [0.55, 5.85, 30.58], [1.28, 7.41, 29.52], [2.27, 5.33, 47.23], [4.01, 4.77, 46.31], [4.59, 6.45, 45.37], [2.26, 5.33, 44.62], [2.82, 7.02, 43.64], [4.56, 6.47, 42.66], [2.24, 5.35, 42.03], [3.98, 4.79, 41.05], [4.56, 6.47, 40.0], [2.24, 5.35, 39.48], [2.82, 7.03, 38.43], [4.57, 6.47, 37.41], [2.24, 5.35, 36.86], [3.98, 4.79, 35.84], [4.5, 6.49, 34.79], [2.18, 5.38, 34.2], [2.87, 7.02, 33.19], [4.58, 6.45, 32.18], [2.3, 5.28, 31.49], [4.03, 4.86, 30.5], [4.5, 6.65, 29.52], [1.1, 1.97, 47.23], [-2.96, 7.01, 46.31], [-2.38, 8.7, 45.37], [1.1, 1.97, 44.62], [1.65, 3.66, 43.64], [-2.4, 8.72, 42.66], [1.08, 1.99, 42.03], [-2.98, 7.03, 41.05], [-2.4, 8.71, 40.0], [1.08, 1.98, 39.48], [1.66, 3.66, 38.43], [-2.4, 8.72, 37.41], [1.08, 1.98, 36.86], [-2.98, 7.03, 35.84], [3.29, 3.15, 34.85], [1.01, 1.99, 34.23], [1.71, 3.64, 33.22], [-2.4, 8.59, 32.32], [1.09, 1.99, 31.54], [-2.94, 7.03, 30.71], [-2.24, 8.69, 29.79]], "largest_force_eV_per_A": 0.064}, "run_times": ["structure search with the learned potential PET-MAD and D3 (265 atoms): 496 s on 16 vCPUs (Intel Xeon).", "r²SCAN+rVV10 potentials and edges of a bulk crystal in our DFT code, 2 runs (6 to 10 atoms): 4 to 5 s each on 16 vCPUs (AMD EPYC, Intel Xeon).", "HSE06 band edges of a bulk crystal in our DFT code, 2 runs (6 to 10 atoms): 6 to 27 s each on 16 vCPUs (AMD EPYC, Intel Xeon).", "r²SCAN+rVV10 relaxation of a slab in our DFT code, 3 runs (105 to 265 atoms): 62 to 579 s each on 16 vCPUs (AMD EPYC, Intel Xeon).", "r²SCAN+rVV10 single point of a slab in our DFT code (265 atoms): 290 s on 60 vCPUs (Intel Xeon).", "r²SCAN+rVV10 single point of a slab in our DFT code, 2 runs (105 to 160 atoms): 98 to 114 s each on 16 vCPUs (AMD EPYC, Intel Xeon)."]}